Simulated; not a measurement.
{"property": "nucleation of a metal on a surface: a small cluster, flat against heaped", "metal": "Cu", "atoms": 6, "substrate": "bare hexagonal La₂O₃(0001)", "series": ["Cu clusters on bare hexagonal La₂O₃(0001), by the number of atoms", "Clusters of 6 atoms on bare hexagonal La₂O₃(0001), by the metal", "Clusters of 6 Cu atoms, by the substrate"], "slab": "The slab was cut from the bulk crystal, with 2 layers of five planes, of which the lowest is held. Its back is bare and relaxed. Its cell has 90 atoms.", "method": "Plane-wave PAW DFT, with a dipole correction, a 2×2 k-mesh and 0.03 eV of Gaussian smearing, from which the energies are extrapolated to none. r²SCAN+rVV10 (cutoff 570 eV) chose the structures. PBEsol (510 eV) and rev-vdW-DF2 (510 eV) relaxed those again wherever they give a value, with no wider search. All are on r²SCAN+rVV10's lattice. HSE06+D3(BJ) (510 eV) gives single points on r²SCAN+rVV10's structures. In the DFT code each final energy had a search for lower electronic states with collinear spins, which doesn't try every magnetic order. There is no spin–orbit, zero-point or thermal term, and no vibrations were calculated. The free atom is in each method's lowest state, which needn't be the real atom's.", "search": "The learned potentials PET-MAD-S v1.6.0 and PET-OMat-S v1.0.0 (with D3) and a third one relaxed 490 random, grown and altered starts, and any that split or came within 4.3 Å of its periodic image was dropped. r²SCAN+rVV10 at 450 eV on a 1×1 k-mesh shifted off Γ began to relax 28 of their low structures, and went on with 8, of which 4 had the full settings. A potential also chose some of the relaxations' steps, but every structure here ends on DFT's own forces (at most 0.06 eV/Å, or 0.08 in the other relaxed methods).", "definitions": "A cluster is heaped if an atom sits on top of others, or stands over 1.2 Å above one and clearly further from the slab, so an upright one counts. Any other is called flat, and can be tilted, puckered or even three-dimensional. Either may be a saddle. One under which a bond of the slab has parted counts apart, as reacted. Reactions, alloying and defects weren't searched for. But for their difference, the energies are of the lower of flat and heaped, and a positive binding is a gain.", "known_errors": "This method missed our own marks against measurements. In r²SCAN+rVV10, dimers' binding on metals had a median error of 47% (0.09 eV; always guessing the measured median gives 34%), too strong in 6 of 14, with the right sign in 10 of 11 changes over 0.1 eV. Lone atoms' binding, nearly all on metals, had a median error of 26% (0.53 eV; always guessing the measured median gives 15%), too strong in 21 of 26, with the right sign in 48 of 62 changes over 0.1 eV. Whether the flat cluster of six is the lower gave the observed wetting in 50 of 59 pairs, and wrongly said 'wets' in 9 and 'does not wet' in 0, while guessing that metals alone are wetted gets 50. No nitride, silica or passivated face was among these. A search of twice the effort from another seed, on 25 random pairs of this sort, ended over 0.1 eV lower for 8 of 129 structures and as much higher for 1 (by at most 1.2 eV, or 11% of that one's binding against free atoms). It found 6 forms that the first hadn't, and missed 3. With a denser mesh (and a metal one layer thicker) or a wider sheet, the binding per atom of 12 clusters of four against free atoms moved by at most 0.09 eV (2%). Heaped less flat moved by at most 0.11 eV (10% of its mean size), but for one case whose new search missed the lowest heap, by 2.0 eV.", "energies_eV": {"heaped less flat, for the whole cluster (positive if flat is lower)": {"r²SCAN+rVV10": 0.14, "PBEsol": 0.07, "rev-vdW-DF2": 0.28, "HSE06+D3(BJ)": 0.19}, "binding per atom, against lone adatoms": {"r²SCAN+rVV10": 1.42, "PBEsol": 1.54, "rev-vdW-DF2": 1.38, "HSE06+D3(BJ)": 1.3}, "binding of the last atom, against a lone adatom": {"r²SCAN+rVV10": 2.04, "PBEsol": 2.18, "rev-vdW-DF2": 2.11}, "energy per atom over the bulk metal": {"r²SCAN+rVV10": 1.32, "PBEsol": 1.29, "rev-vdW-DF2": 1.14}, "binding per atom, against free atoms": {"r²SCAN+rVV10": 2.82, "PBEsol": 2.79, "rev-vdW-DF2": 2.46, "HSE06+D3(BJ)": 2.41}, "binding against two clusters, of 4 and 2 atoms": {"r²SCAN+rVV10": 2.01, "PBEsol": 1.93, "rev-vdW-DF2": 1.85, "HSE06+D3(BJ)": 1.87}, "binding against two clusters, of 3 and 3 atoms": {"r²SCAN+rVV10": 2.54, "PBEsol": 2.59, "rev-vdW-DF2": 2.49}}, "agreement_on_the_sign": {"heaped less flat, for the whole cluster (positive if flat is lower)": "all 4 methods agree", "binding per atom, against lone adatoms": "all 4 methods agree"}, "structures_in_r²SCAN+rVV10": {"surface_cell_ang": [[11.79, 0.0], [-5.89, 10.21]], "flat": {"shape": "planar", "raised_atoms": 0, "distances_between_neighbours_ang": [2.33, 2.33, 2.33, 2.35, 2.35, 2.35, 2.39, 2.39, 2.39], "each_atom's_nearest_in_the_slab_ang": ["La 3.22", "La 3.22", "La 3.22", "O 1.91", "O 1.91", "O 1.91"], "heights_over_the_clean_slab's_highest_atom_but_H_ang": [2.32, 2.32, 2.32, 1.72, 1.72, 1.72], "largest_move_of_a_slab_atom_but_H_ang": 0.97, "bader_charge_e": -0.03, "atoms'_Hirshfeld_moments_muB": [0.0, 0.0, 0.0, 0.0, 0.0, 0.0], "moment_of_the_cell_muB": 0.0, "highest_filled_and_lowest_empty_level_on_the_mesh_from_the_vacuum_eV": [-4.68, -2.92], "binding_within_the_cluster_lifted_off_and_frozen_eV": 12.12, "binding_of_that_frozen_cluster_to_the_slab_eV": 4.78, "distance_to_its_periodic_image_ang": 7.8, "atoms_from_its_middle_ang": ["Cu -1.34 -0.09 0.30", "Cu 0.59 1.21 0.30", "Cu 0.75 -1.12 0.30", "Cu -1.13 -2.40 -0.30", "Cu 2.64 0.22 -0.30", "Cu -1.51 2.18 -0.30"], "nearest_slab_atoms_ang": ["O -1.97 3.40 -1.69", "O -1.96 -3.41 -1.69", "O 3.93 0.00 -1.69", "La 1.95 -1.26 -2.68", "La -2.06 -1.06 -2.69", "La 0.11 2.32 -2.69", "La -3.93 2.26 -2.58", "La 3.93 2.27 -2.58", "La 0.01 -4.54 -2.58"]}, "heaped": {"shape": "three-dimensional", "raised_atoms": 2, "distances_between_neighbours_ang": [2.22, 2.27, 2.32, 2.39, 2.42, 2.42, 2.43, 2.43, 2.5, 2.61, 2.73, 2.82], "each_atom's_nearest_in_the_slab_ang": ["O 2.01", "O 4.09", "O 1.96", "O 1.92", "O 2.02", "La 3.36"], "heights_over_the_clean_slab's_highest_atom_but_H_ang": [1.77, 3.09, 1.15, 1.58, 1.81, 2.58], "largest_move_of_a_slab_atom_but_H_ang": 0.79, "bader_charge_e": 0.0, "atoms'_Hirshfeld_moments_muB": [0.0, 0.0, 0.0, 0.0, 0.0, 0.0], "moment_of_the_cell_muB": 0.0, "highest_filled_and_lowest_empty_level_on_the_mesh_from_the_vacuum_eV": [-4.01, -2.89], "binding_within_the_cluster_lifted_off_and_frozen_eV": 12.05, "binding_of_that_frozen_cluster_to_the_slab_eV": 4.71, "distance_to_its_periodic_image_ang": 7.7, "atoms_from_its_middle_ang": ["Cu 0.30 -2.31 -0.23", "Cu 0.11 -0.20 1.09", "Cu -0.97 -0.39 -0.84", "Cu 1.81 -0.19 -0.42", "Cu 0.49 1.83 -0.18", "Cu -1.75 1.27 0.58"], "nearest_slab_atoms_ang": ["O 2.83 -0.37 -2.03", "O -1.21 -0.26 -2.78", "O 0.81 -3.60 -1.69", "O 0.73 3.12 -1.71", "La 0.86 -1.48 -2.94", "La -1.26 2.12 -2.63", "La -3.24 -1.50 -2.53", "La 2.72 2.00 -2.53"]}}, "states_in_HSE06+D3(BJ)": {"flat": {"moment_of_the_cell_muB": 0.0, "highest_filled_and_lowest_empty_level_on_the_mesh_from_the_vacuum_eV": [-4.94, -2.46]}, "heaped": {"moment_of_the_cell_muB": 0.0, "highest_filled_and_lowest_empty_level_on_the_mesh_from_the_vacuum_eV": [-4.04, -2.5]}, "clean slab": {"band_edges_from_the_vacuum_on_a_3x3_mesh_through_Gamma_eV": [-6.39, -1.05]}, "D3's_part_of_heaped_less_flat_which_can_jump_with_coordination_eV": -0.06}, "lone_adatom": {"binding_against_the_free_atom_eV": {"r²SCAN+rVV10": 1.4, "PBEsol": 1.25, "rev-vdW-DF2": 1.08, "HSE06+D3(BJ)": 1.11}, "in_r²SCAN+rVV10": {"each_atom's_nearest_in_the_slab_ang": ["O 1.87"], "heights_over_the_clean_slab's_highest_atom_but_H_ang": [1.88], "largest_move_of_a_slab_atom_but_H_ang": 0.09, "bader_charge_e": -0.08, "atoms'_Hirshfeld_moments_muB": [0.8], "moment_of_the_cell_muB": 1.0, "highest_filled_and_lowest_empty_level_on_the_mesh_from_the_vacuum_eV": [-4.04, -2.59]}}, "free_atom's_unpaired_electrons": {"r²SCAN+rVV10": 1.0, "PBEsol": 1.0, "rev-vdW-DF2": 1.0, "HSE06+D3(BJ)": 1.0}, "bulk_metal_cohesive_energy_eV": {"r²SCAN+rVV10": 4.14, "PBEsol": 4.08, "rev-vdW-DF2": 3.6}, "clean_slab_in_r²SCAN+rVV10": {"band_edges_from_the_vacuum_on_a_3x3_mesh_through_Gamma_eV": [-5.77, -1.35]}, "other_runs": "Those of the lone adatom, the clean slab and the other references are in this pair's record of two atoms, and each smaller cluster's in its own.", "run_times": ["relaxations with a learned potential, and not DFT, 5 runs (96 atoms): 1 to 26 s each on one shared H100.", "search for a cluster's structures on the learned potential PET-MAD-S v1.6.0 (96 atoms): 556 s on 8 vCPUs (Intel Xeon).", "search for a cluster's structures on the learned potential PET-OMat-S v1.0.0 (96 atoms): 371 s on 8 vCPUs (AMD EPYC).", "r²SCAN+rVV10 points of a first look at a cluster, in the DFT code, 12 runs (96 atoms): 248 to 575 s each on 8 vCPUs (AMD EPYC 9755, Intel Xeon).", "r²SCAN+rVV10 points of a first look at a cluster (first steps chosen on PET-MAD-S v1.6.0, corrected to them), in the DFT code, 7 runs (96 atoms): 219 to 665 s each on 8 vCPUs (AMD EPYC, AMD EPYC 9755, Intel Xeon).", "r²SCAN+rVV10 points of a first look at a cluster (first steps chosen on PET-OMat-S v1.0.0, corrected to them), in the DFT code, 9 runs (96 atoms): 246 to 408 s each on 8 vCPUs (AMD EPYC, AMD EPYC 9755, Intel Xeon).", "r²SCAN+rVV10 points that relax a cluster (first steps chosen on PET-OMat-S v1.0.0, corrected to them), in the DFT code, 4 runs (96 atoms): 72 to 180 s each on 8 vCPUs (AMD EPYC, AMD EPYC 9755, Intel Xeon).", "r²SCAN+rVV10 points that relax a cluster (first steps chosen on PET-MAD-S v1.6.0, corrected to them), in the DFT code, 2 runs (96 atoms): 169 to 274 s each on 8 vCPUs (AMD EPYC 9755).", "r²SCAN+rVV10 points that relax a cluster, in the DFT code, 2 runs (96 atoms): 43 to 121 s each on 8 vCPUs (AMD EPYC 9755, Intel Xeon).", "r²SCAN+rVV10 points that relax a cluster, with the search for lower states (first steps chosen on PET-OMat-S v1.0.0, corrected to them), in the DFT code (96 atoms): 778 s on 16 vCPUs (AMD EPYC).", "r²SCAN+rVV10 points that relax a cluster, with the search for lower states (first steps chosen on PET-MAD-S v1.6.0, corrected to them), in the DFT code (96 atoms): 440 s on 16 vCPUs (AMD EPYC).", "r²SCAN+rVV10 points that relax a cluster, with the search for lower states, in the DFT code, 2 runs (96 atoms): 1,021 to 1,138 s each on 16 vCPUs (Intel Xeon, Intel Xeon 6975P-C).", "PBEsol points that relax a cluster, with the search for lower states (first steps chosen on PET-OMat-S v1.0.0, corrected to them), in the DFT code (96 atoms): 251 s on 16 vCPUs (Intel Xeon).", "rev-vdW-DF2 points that relax a cluster, with the search for lower states (first steps chosen on PET-OMat-S v1.0.0, corrected to them), in the DFT code (96 atoms): 480 s on 16 vCPUs (Intel Xeon Platinum 8488C).", "HSE06+D3(BJ) single point of a cluster on its slab, with the search for lower states, in the DFT code, 2 runs (96 atoms): 2,691 to 3,347 s each on 32 vCPUs (AMD EPYC, AMD EPYC 9755).", "r²SCAN+rVV10 single points of a cluster lifted off its slab, with the search for lower states, in the DFT code, 2 runs (6 atoms): 124 to 136 s each on 8 vCPUs (AMD EPYC 9755, Intel Xeon).", "PBEsol points that relax a cluster, with the search for lower states, in the DFT code (96 atoms): 452 s on 16 vCPUs (AMD EPYC).", "rev-vdW-DF2 points that relax a cluster, with the search for lower states, in the DFT code (96 atoms): 847 s on 16 vCPUs (Intel Xeon)."]}